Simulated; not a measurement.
{"material": "Fm-3m RbI(110) on R-3m RbLaS₂(10-14)", "family": "junctions of semiconductors and insulators", "design": {"substrate": "RbLaS2", "film": "RbI", "fit": 1}, "method": "One abrupt interface between two stoichiometric slabs in vacuum, at 0 K, with the film strained to the substrate. Indices are on the axes of each space group's standard setting. Each crystal was relaxed beforehand in r²SCAN+rVV10 in VASP. The learned potential PET-MAD ranked its faces and endings, and with D3 chose the arrangement, and but for magnetic metals and some other magnets set the film's thinning and inner displacements and each slab's far face, which DFT holds as they are. r²SCAN+rVV10 in our DFT code (PAW, 480 eV, dipole correction) relaxed up to 6 Å on each side of the interface, and the same atoms of each slab alone, for up to three pairs of endings. The values are those of the pair with the highest work of separation less the cost of its two cuts, which is the potential's less what the bare slabs gain in DFT. Band edges are those of the unstrained bulk crystals in HSE06, plus any spin–orbit shift from r²SCAN in VASP, lined up by the atoms' potentials in each slab's middle, and followed to the interface along any field there.", "check_against_measurements": {"summary": "The valence offsets were compared with published measurements on 103 pairs, whatever face was measured, and the conduction offsets on 40, many of them derived from measured gaps. They were 0.91 and 0.93 eV off (root mean square). Half of the valence offsets were within 0.38 eV, but 19 missed by over 1 eV, and the worst by 3.9 eV. Sorted afterwards, those with a face that is said to be made neutral by a partly filled plane, or with a warning of a field, did no better than predicting no change, and those with a gap of over 6 eV were about 1.2 eV off. The work and the dipole are unchecked. About a fifth of the library was added after this comparison: most of its magnets, ordered alloys and semimetals, every crystal of over 24 atoms, and those with Pr, Nd or a noble gas.", "properties": {"valence offset": {"bar": "missed, with a mean error in a change of 0.92 eV, against a bar of 0.35 and 1.76 for predicting no change", "least_change_taken_as_resolved": "0.95 eV"}, "conduction offset": {"bar": "missed, with a mean error in a change of 0.70 eV, against a bar of 0.35 and 1.42 for predicting no change", "least_change_taken_as_resolved": "0.95 eV"}}}, "known_limit": "Our DFT code often warns that a k-mesh, which is shifted off Γ, lacks the crystal's symmetry. For 107 bulk crystals with that warning, the HSE06 gaps were within 0.1 eV of VASP's. Its effect on the slabs is untested.", "warnings": ["Nothing tests how far the two crystals would react in time, or whether this interface could be grown. Other faces, endings or oxygen contents can give very different values."], "substrate": {"formula": "RbLaS2", "space_group": "R-3m", "lattice_lengths_A": [4.295, 4.295, 22.82], "face": "(10-14)", "cells_in_the_ending": 1, "outer_planes_before_relaxing": "RbLaS, S at 0.4 Å", "on_the_relaxed_bare_face": "each element's outermost atom lies at a depth of 0.0 Å for Rb, 0.0 Å for S and 0.3 Å for La", "hse06_gap_eV": 3.43, "r2scan_rvv10_gap_without_spin_orbit_coupling_eV": 2.92, "spin_orbit_coupling_included": true, "bare_ionisation_energy_eV": 5.3, "bare_electron_affinity_eV": 1.87}, "film": {"formula": "RbI", "space_group": "Fm-3m", "lattice_lengths_A": [7.315, 7.315, 7.315], "face": "(110)", "cells_in_the_ending": 1, "outer_planes_before_relaxing": "RbI, RbI at 2.6 Å", "on_the_relaxed_bare_face": "each element's outermost atom lies at a depth of 0.0 Å for I and 0.1 Å for Rb", "note": "The lattice lengths are the unstrained crystal's, and the bare levels the strained film's.", "hse06_gap_eV": 4.61, "r2scan_rvv10_gap_without_spin_orbit_coupling_eV": 4.42, "spin_orbit_coupling_included": true, "bare_ionisation_energy_eV": 5.94, "bare_electron_affinity_eV": 1.34}, "fit": "3 cells of RbI(110) on 3 of RbLaS₂(10-14), with [1-1-2] along [20-2-1], in 117.0 Å² and 114 atoms; the film is strained by +1.7% and +1.4% in the plane and −1.1% along its normal", "values": {"valence_offset_eV": -0.67, "conduction_offset_eV": 0.51, "work_of_separation_J_per_m2": 0.28, "shortest_distance_across_A": 3.29, "interface_dipole_eV": -0.02, "alignment": "straddling (type I), with the lower conduction edge in RbLaS₂ and the higher valence edge in RbLaS₂"}, "standard_errors": {}, "definitions": {"valence_offset_eV": "The film's valence edge less the substrate's.", "conduction_offset_eV": "The film's conduction edge less the substrate's.", "work_of_separation_J_per_m2": "The energy to part the interface into two relaxed slabs, with the film still strained.", "shortest_distance_across_A": "The shortest distance between an atom of the substrate and one of the film.", "interface_dipole_eV": "How far joining raises the film's levels against the substrate's, from where a common vacuum level puts them."}, "search": ["the learned potential PET-MAD, with D3's dispersion, relaxed 32 placings, and has a work of separation of 0.29 J/m² for this one", "RbLaS₂ ends, before relaxing and in one cell of its face, in RbLaS, S at 0.4 Å", "RbI ends, before relaxing and in one cell of its face, in RbI, RbI at 2.6 Å"], "other_endings": [], "bonding": "shortest distance across 3.29 Å (Rb–S, the film's atom first); contacts within 1.17 times their covalent radii and 0.7 Å of both atoms' shortest: Rb–S 2.6 per nm² at 3.29–3.43 Å, I–La 1.7 per nm² at 3.46–3.62 Å, I–Rb 1.7 per nm² at 3.56–3.96 Å", "structure": {"cell_A": [[0.0, 9.081, 0.0], [-12.886, 0.0, 0.0], [0.0, 0.0, 48.0]], "symbols": "S Rb La S S Rb La S S Rb La S S Rb La S S Rb La S S Rb La S S Rb La S S Rb La S S Rb La S S Rb La S S Rb La S S Rb La S S Rb La S S Rb La S S Rb La S S Rb La S S Rb La S S Rb La S Rb I Rb I Rb I Rb I Rb I Rb I Rb I Rb I Rb I Rb I Rb I Rb I Rb I Rb I Rb I Rb I Rb I Rb I Rb I Rb I Rb I", "substrate_atoms": 72, "positions_from_the_learned_potential_A": [[-8.59, 1.54, 6.87], [-6.44, 7.98, 6.89], [-6.44, 3.35, 7.17], [-4.29, 5.35, 7.22], [-6.44, 3.54, 9.96], [-4.29, 0.94, 10.12], [-4.3, 5.53, 10.09], [-6.45, 7.47, 10.29], [-8.59, 5.57, 13.01], [-6.44, 2.99, 13.21], [-6.44, 7.53, 13.21], [-4.3, 0.4, 13.42], [-6.44, 7.6, 16.12], [-4.3, 5.02, 16.33], [-4.3, 0.48, 16.33], [-6.44, 2.43, 16.53], [-8.59, 0.53, 19.26], [-6.48, 7.06, 19.48], [-6.45, 2.47, 19.44], [-4.29, 4.47, 19.53], [-6.34, 2.63, 22.26], [-8.48, 0.12, 22.73], [-8.61, 4.48, 22.53], [-6.49, 6.36, 22.81], [-4.29, 1.54, 6.87], [-2.14, 7.98, 6.89], [-2.15, 3.35, 7.17], [-12.88, 5.35, 7.22], [-2.15, 3.54, 9.96], [-12.89, 0.94, 10.12], [-0.0, 5.53, 10.09], [-2.15, 7.47, 10.29], [-4.3, 5.57, 13.01], [-2.15, 2.99, 13.21], [-2.15, 7.53, 13.21], [-0.0, 0.4, 13.42], [-2.15, 7.6, 16.12], [-0.0, 5.02, 16.33], [-0.0, 0.48, 16.33], [-2.15, 2.43, 16.53], [-4.28, 0.54, 19.24], [-2.13, 7.04, 19.36], [-2.13, 2.48, 19.45], [-0.01, 4.46, 19.63], [-2.16, 2.65, 22.41], [-4.33, 9.05, 22.61], [-4.28, 4.65, 22.29], [-2.17, 6.47, 22.54], [-12.88, 1.54, 6.87], [-10.73, 7.98, 6.89], [-10.74, 3.35, 7.17], [-8.59, 5.35, 7.22], [-10.74, 3.54, 9.96], [-8.59, 0.94, 10.12], [-8.59, 5.53, 10.09], [-10.74, 7.47, 10.29], [-12.89, 5.57, 13.01], [-10.74, 2.99, 13.21], [-10.74, 7.53, 13.21], [-8.59, 0.4, 13.42], [-10.74, 7.6, 16.12], [-8.59, 5.02, 16.33], [-8.59, 0.48, 16.33], [-10.74, 2.43, 16.53], [-0.01, 0.53, 19.23], [-10.71, 7.04, 19.48], [-10.75, 2.5, 19.46], [-8.6, 4.44, 19.67], [-10.83, 2.59, 22.3], [-0.08, 9.08, 22.49], [-12.88, 4.68, 22.51], [-10.66, 6.49, 22.77], [-10.78, 8.37, 41.05], [-8.63, 2.32, 41.13], [-10.77, 3.84, 38.66], [-0.04, 0.81, 38.66], [-10.78, 8.37, 36.06], [-0.04, 5.34, 36.06], [-10.78, 3.83, 33.5], [-0.04, 0.8, 33.5], [-10.78, 8.37, 30.94], [-8.63, 2.31, 30.94], [-10.75, 3.76, 28.39], [-12.84, 0.71, 28.21], [-10.83, 7.87, 25.81], [-8.57, 2.72, 25.66], [-2.18, 2.32, 41.05], [-0.04, 5.35, 41.13], [-2.18, 6.86, 38.66], [-4.33, 3.84, 38.66], [-2.19, 2.31, 36.06], [-4.33, 8.37, 36.06], [-2.19, 6.85, 33.5], [-4.33, 3.83, 33.5], [-2.19, 2.31, 30.94], [-0.04, 5.34, 30.94], [-2.16, 6.84, 28.42], [-4.3, 3.84, 28.38], [-2.25, 2.26, 25.85], [-0.13, 5.06, 25.92], [-6.48, 5.35, 41.05], [-4.33, 8.38, 41.13], [-6.47, 0.81, 38.66], [-8.63, 6.87, 38.66], [-6.48, 5.34, 36.06], [-8.63, 2.31, 36.06], [-6.48, 0.8, 33.5], [-8.63, 6.85, 33.5], [-6.48, 5.34, 30.94], [-4.33, 8.37, 30.94], [-6.55, 0.93, 28.36], [-8.65, 6.91, 28.41], [-6.34, 5.62, 26.05], [-4.3, 8.51, 26.11]], "relaxed_positions_A": [[-8.59, 1.54, 6.87], [-6.44, 7.98, 6.89], [-6.44, 3.35, 7.17], [-4.29, 5.35, 7.22], [-6.44, 3.54, 9.96], [-4.29, 0.94, 10.12], [-4.3, 5.53, 10.09], [-6.45, 7.47, 10.29], [-8.59, 5.57, 13.01], [-6.44, 2.99, 13.21], [-6.44, 7.53, 13.21], [-4.3, 0.4, 13.42], [-6.44, 7.6, 16.12], [-4.3, 5.02, 16.33], [-4.3, 0.48, 16.33], [-6.44, 2.43, 16.53], [-8.59, 0.54, 19.26], [-6.48, 7.06, 19.48], [-6.45, 2.48, 19.44], [-4.29, 4.47, 19.54], [-6.35, 2.64, 22.28], [-8.48, 0.1, 22.71], [-8.61, 4.47, 22.54], [-6.49, 6.37, 22.84], [-4.29, 1.54, 6.87], [-2.14, 7.98, 6.89], [-2.15, 3.35, 7.17], [-12.88, 5.35, 7.22], [-2.15, 3.54, 9.96], [-12.89, 0.94, 10.12], [-0.0, 5.53, 10.09], [-2.15, 7.47, 10.29], [-4.3, 5.57, 13.01], [-2.15, 2.99, 13.21], [-2.15, 7.53, 13.21], [0.0, 0.4, 13.42], [-2.15, 7.6, 16.12], [0.0, 5.02, 16.33], [0.0, 0.48, 16.33], [-2.15, 2.43, 16.53], [-4.28, 0.54, 19.25], [-2.13, 7.05, 19.35], [-2.13, 2.48, 19.45], [-0.01, 4.46, 19.64], [-2.16, 2.65, 22.45], [-4.34, 9.05, 22.62], [-4.28, 4.66, 22.3], [-2.16, 6.49, 22.54], [-12.88, 1.54, 6.87], [-10.73, 7.98, 6.89], [-10.74, 3.35, 7.17], [-8.59, 5.35, 7.22], [-10.74, 3.54, 9.96], [-8.59, 0.94, 10.12], [-8.59, 5.53, 10.09], [-10.74, 7.47, 10.29], [-12.89, 5.57, 13.01], [-10.74, 2.99, 13.21], [-10.74, 7.53, 13.21], [-8.59, 0.4, 13.42], [-10.74, 7.6, 16.12], [-8.59, 5.02, 16.33], [-8.59, 0.48, 16.33], [-10.74, 2.43, 16.53], [-0.01, 0.54, 19.24], [-10.72, 7.05, 19.48], [-10.75, 2.5, 19.46], [-8.6, 4.45, 19.68], [-10.83, 2.59, 22.32], [-0.07, 9.09, 22.5], [-12.88, 4.68, 22.52], [-10.66, 6.5, 22.79], [-10.77, 8.38, 41.05], [-8.62, 2.33, 41.12], [-10.76, 3.84, 38.65], [-0.03, 0.81, 38.65], [-10.77, 8.37, 36.05], [-0.03, 5.34, 36.05], [-10.77, 3.83, 33.49], [-0.03, 0.8, 33.49], [-10.77, 8.37, 30.94], [-8.62, 2.32, 30.94], [-10.75, 3.76, 28.36], [-12.84, 0.71, 28.26], [-10.83, 7.89, 25.8], [-8.56, 2.7, 25.69], [-2.18, 2.32, 41.05], [-0.03, 5.35, 41.12], [-2.17, 6.86, 38.65], [-4.32, 3.84, 38.65], [-2.18, 2.32, 36.05], [-4.33, 8.37, 36.05], [-2.18, 6.86, 33.49], [-4.33, 3.83, 33.49], [-2.18, 2.32, 30.94], [-0.03, 5.34, 30.94], [-2.15, 6.84, 28.4], [-4.3, 3.84, 28.41], [-2.25, 2.26, 25.85], [-0.14, 5.07, 25.95], [-6.47, 5.35, 41.05], [-4.33, 8.38, 41.12], [-6.47, 0.81, 38.65], [-8.62, 6.87, 38.65], [-6.48, 5.34, 36.05], [-8.62, 2.32, 36.05], [-6.48, 0.8, 33.49], [-8.62, 6.86, 33.49], [-6.48, 5.34, 30.94], [-4.33, 8.37, 30.94], [-6.56, 0.94, 28.33], [-8.64, 6.9, 28.44], [-6.35, 5.61, 26.04], [-4.29, 8.5, 26.14]], "largest_force_eV_per_A": 0.054}, "run_times": ["structure search with the learned potential PET-MAD and D3 (114 atoms): 183 s on 16 vCPUs (AMD EPYC).", "r²SCAN+rVV10 potentials and edges of a bulk crystal in our DFT code, 2 runs (2 to 4 atoms): 3 to 6 s each on 16 vCPUs (AMD EPYC).", "HSE06 band edges of a bulk crystal in our DFT code, 2 runs (2 to 4 atoms): 5 to 11 s each on 16 vCPUs (AMD EPYC).", "r²SCAN+rVV10 relaxation of a slab in our DFT code, 3 runs (42 to 114 atoms): 24 to 270 s each on 16 vCPUs (AMD EPYC, Intel Xeon).", "r²SCAN+rVV10 single point of a slab in our DFT code, 3 runs (42 to 114 atoms): 30 to 236 s each on 16 vCPUs (AMD EPYC, Intel Xeon)."]}